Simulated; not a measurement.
{"film": "amorphous In–Ga oxide (In:Ga = 2:1)", "defect": "an added N₂ molecule", "series": "N₂ molecules in amorphous In–Ga oxide (In:Ga = 2:1), from site to site", "method": "Plane-wave PAW DFT in our DFT code, at the one k-point (¼, ¼, ¼) and at the film's own fixed lattice. r²SCAN found the structures, with the middle of a smooth cutoff at 330 eV in the searches and then at 540 eV. HSE06, DD-PBE0 and HISS are single points at those structures, at 510 eV. DD-PBE0 has 1/ε∞ = 0.259 of exact exchange, by the film's calculated ε∞, and HISS is a double range-separated hybrid. An even number of electrons was relaxed without spin, and then tested for a lower magnetic state in r²SCAN, but not in the hybrids. \"HSE06, relaxed\" is no single point, but has each structure converged again in HSE06. At each charge DFT relaxed starting structures about the site. Where a first round of those gave a form of the wanted sort, with an even number of electrons, a learned potential proposed more. The lowest form of that sort was taken, which needn't be the lowest in the cell. Where hops were searched, it then settled, step by step, into any lower minimum that it reaches with its charge kept, either over less than 0.2 eV or, if that minimum is no hop away, by a way no higher than its lowest hop. The film wasn't annealed about it. Only whole, neutral N₂ was searched. The first starts lay within about 3.5 Å of the chosen O, and were followed wherever they relaxed to. No dispersion correction was added, which would lower a molecule's energy in the film. Its turning and rattling are treated as harmonic vibrations, which is crude in a wide void. A hop moves the defect by over 1.5 Å, or changes which anions are bonded to each other. It keeps its charge all the way, and in r²SCAN has a barrier back of at least 0.15 eV. Ways on which the charge leaves for a band weren't aimed at, and don't count. A hop may only cross the void that it's in, and leaving that can take several times as much, so the lowest doesn't show how mobile it is. It starts beside its cell's widest void, so the barriers to leaving that are probably higher than those between narrower places. A hop's barrier is r²SCAN's highest saddle over the start, with no zero-point energy or correction for images. Where it has several, those within 0.1 eV of that one were tested too, and some lower ones, as where its prefactor is large. Its rate adds the waiting time over any of them that lengthens the wait by a quarter or more in some method. An untested one may still be the slowest. A rate is along that one way, and counts no time in any minimum but the start. A hop's end may fall further. A single hop may be undone, so these aren't the activation energies of diffusion. Climbing-image nudged elastic bands (NEBs) ran towards the likeliest neighbouring minima. A saddle was sought at each hump, and any that converged was relaxed down both sides, until saddles, or NEBs with no hump, joined the two ends, or a few rounds had run. The lowest hops found are given, with each sort of end in turn. Rates are from harmonic transition-state theory with quantum modes and no thermal expansion, times Skodje and Truhlar's tunnelling factor for a parabolic barrier. A prefactor is one saddle's rate divided by exp(−barrier/kT), so it includes the zero-point energy, which the barrier leaves out. Every method's rate has r²SCAN's prefactor, in which any other mode within 15 cm⁻¹ of zero counts as 15. The modes are the whole cell's, at the lower cutoff. Structures and charges are r²SCAN's. A way that was still unjoined after a few rounds of NEBs was dropped, unless those put it under every joined hop, in which case more were run. In, Ga and Zn count as bonded to O, F or N within 2.65, 2.35 and 2.5 Å, and to Cl within 0.35 more. Two anions are bonded within 2.1 Å, or 2.3 with Cl. A metal's count of O leaves out an added O₂. Its bond to O is broken or made if it passes that length by 0.15 Å on both sides.", "film's_making": "The film is modelled by 8 cubic, periodic and stoichiometric cells of 180 atoms, with no surface and no hydrogen of their own. A learned potential cooled each from a melt, at 10 K/ps from 1,900 to 700 K, at no pressure. r²SCAN relaxed the cells to zero pressure, though a cube keeps a shear stress of about 1 GPa, and aged them: it put a vacancy (neutral, and +2) or a proton at each O, or a hydride beside each metal atom, relaxed, undid that and relaxed again, and kept any form that was over 0.04 eV lower with no O–O or metal–metal bond. A wider search can still find lower ones. A sputtered or ALD film isn't made so, and its structure may differ.", "known_errors": "At 14 sites of seven such defects in two compositions, r²SCAN's search was repeated with about twice the starts and paths. Two, of F and Cl in an O's place, found lower starts and hadn't ended. Of the others' 14 lowest barriers, eight stayed within 0.05 eV, and six fell, by 3 to 23%, so a lower hop is often missed. Converged again in cells four times as large, in r²SCAN at the lower cutoff, 13 barriers moved by 0.06 eV (root mean square; 4% of their mean), and one of them by about 20%. Another, which moves 26 atoms, didn't converge there. At the same structures, 94 r²SCAN barriers, none of them O₂'s, differed in VASP by 0.05 eV (root mean square; 4% of their mean), and the oxide ion's by 9%. Against the RPA at the same structures, 131 barriers of F, Cl, N₂ and the oxide ion differed by 8% in r²SCAN, 4% in HSE06, 5% in DD-PBE0 and 14% in HISS (root mean squares, over their mean of 1.3 eV). These defects' prefactors weren't tested, and nor was the harmonic approximation.", "lab_check": "We know of no measured barrier or rate that is surely this defect's, so these values are unchecked.", "cell": {"atoms": "In48 Ga24 O108", "side_Å": 13.19, "film's_density_g/cm³": 6.44}, "site": "cell 3, site 142, an O that was chosen beside its cell's widest void", "charges": [{"charge": "0", "start": {"it_is": "an N₂ molecule", "bonds": ["N–N at 1.093 Å"], "its_anions": [{"atom": "N", "its_metals_(and_how_many_O_each_has)": "none", "Bader_charge_e": -0.08}, {"atom": "N", "its_metals_(and_how_many_O_each_has)": "none", "Bader_charge_e": -0.02}]}, "search": "12 relaxations at neighbouring places, 15 NEBs and 12 saddles, some of which may be the same", "hops": [{"hop": "N₂ moves to another place", "its_move_Å": 4.26, "saddles_on_the_way": 2, "film's_change": {"furthest_move": "N by 4.60 Å", "move_over_0.5_Å": "2 N, 8 O and 3 In", "bonds_broken": "6 In–O", "bonds_made": "4 In–O and 2 Ga–O"}, "saddle": {"its_unstable_mode_moves_most": "N", "bonds": ["N–N at 1.103 Å"], "its_anions": [{"atom": "N", "its_metals_(and_how_many_O_each_has)": "none", "Bader_charge_e": 0.02}, {"atom": "N", "its_metals_(and_how_many_O_each_has)": "In at 2.40 Å (5 O)", "Bader_charge_e": -0.17}], "atoms_within_3.5_Å_of_the_moving_N_xyz": "N 0.00 0.00 0.00; N 0.78 -0.38 -0.67; In -2.13 0.99 -0.48; Ga 0.71 -1.82 1.49; O -0.73 1.06 -2.27; O 0.49 -2.56 -0.13; O 1.94 1.75 -0.38; O -0.91 2.64 -0.07; Ga 0.73 2.06 -1.77; O 1.39 -0.32 2.45; O -1.00 -1.66 2.09; O -2.71 -1.07 -0.84; In 1.94 1.82 1.68; In -1.14 -2.74 -1.34; O -2.67 1.16 1.72", "imaginary_wavenumber_cm⁻¹": 85}, "end": {"it_is": "an N₂ molecule", "bonds": ["N–N at 1.100 Å"], "its_anions": [{"atom": "N", "its_metals_(and_how_many_O_each_has)": "none", "Bader_charge_e": -0.02}, {"atom": "N", "its_metals_(and_how_many_O_each_has)": "In at 2.49 Å (6 O), In at 2.54 Å (5 O)", "Bader_charge_e": -0.13}]}, "end_over_the_start_eV": {"r²SCAN": 2.08, "HSE06": 2.11, "DD-PBE0": 2.13, "HISS": 2.31, "HSE06, relaxed": 2.11}, "barrier_eV": {"r²SCAN": 2.74, "HSE06": 2.73, "DD-PBE0": 2.74, "HISS": 2.86, "HSE06, relaxed": 2.73}, "barrier's_range_across_methods": {"eV": 0.13, "percent_of_their_mean": 5}, "zero-point_change_eV": 0.0, "rates": {"100 °C": {"prefactor_THz": 1.6, "log10_of_the_rate_per_second": {"r²SCAN": -24.7, "HSE06": -24.7, "DD-PBE0": -24.8, "HISS": -26.4, "HSE06, relaxed": -24.7}, "range_in_decades": 1.8}, "250 °C": {"prefactor_THz": 1.5, "log10_of_the_rate_per_second": {"r²SCAN": -14.2, "HSE06": -14.1, "DD-PBE0": -14.2, "HISS": -15.4, "HSE06, relaxed": -14.1}, "range_in_decades": 1.3}, "400 °C": {"prefactor_THz": 1.5, "log10_of_the_rate_per_second": {"r²SCAN": -8.3, "HSE06": -8.3, "DD-PBE0": -8.3, "HISS": -9.2, "HSE06, relaxed": -8.3}, "range_in_decades": 1.0}}, "notes": ["Much of the cell rearranges on the way, so its barrier and prefactor may depend strongly on the cell's size."]}], "barriers_of_the_other_hops_that_were_found,_in_r²SCAN_at_the_lower_cutoff_eV": [2.8, 2.91, 3.1, 3.52]}], "note_on_the_runs": "A run of rough relaxations has up to four, with the time of all and the steps of the longest.", "run_times": ["rough r²SCAN relaxations of a search, in our DFT code, 3 runs (182 atoms): 632 to 1,776 s each on 4 vCPUs (AMD EPYC, Intel Xeon).", "rough r²SCAN bands, with their saddles and descents, in our DFT code, 16 runs (182 atoms): 461 to 7,349 s each on 4 vCPUs (AMD EPYC, Intel Xeon).", "r²SCAN saddle search and single point, in our DFT code (182 atoms): 353 s on 8 vCPUs (Intel Xeon).", "single points in HSE06, DD-PBE0, HISS, with the search for lower states, in our DFT code, 2 runs (182 atoms): 58 to 61 s each on one H100.", "HSE06 saddle search and single point, in our DFT code (182 atoms): 42 s on one H100.", "r²SCAN relaxation and single point, in our DFT code (182 atoms): 316 s on 8 vCPUs (Intel Xeon).", "HSE06 relaxation and single point, in our DFT code (182 atoms): 28 s on one H100.", "the whole cell's rough r²SCAN force constants, by finite differences, in our DFT code, 2 runs (182 atoms): 280 to 300 s each on one H100."]}